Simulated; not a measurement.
{"series": "Wet etching by water, helped by NH₃, with 3 further water molecules: M(OH)₂(H₂O)–PH₂", "what_changes": "the element M", "about": "These values are gathered from the members' own records, and the series may have further members that aren't given here. A pair of members is compared in the methods that have both. The methods disagree on it if two put it in opposite orders, each by more than any stated margin, and it's otherwise too close to tell if one is within that margin. Signs are counted likewise. A percentage is null where the mean size is within the margin. Agreement between methods doesn't show that they're right.", "quantities": [{"quantity": "the free-energy barrier at 25 °C, in kJ/mol, as the largest rise from the separate reactants, their complex or an intermediate", "methods_and_checks": ["Each cluster is a free molecule, whose name gives the bond that breaks after a dash, or as atoms 1 and 2 of its SMILES, and one step's rate isn't a film's etch rate. The functionals' values are def2-TZVPD single points by PySCF 2.15.1, in SMD water unless another continuum is named, on B3LYP-D4's structures, which a learned potential proposed, and with B3LYP-D4's vibrations. Any CCSD(T) is Psi4 1.11's DLPNO, with MP2's correction to the basis limit and ωB97M-V's solvation. The separate reactants are the cluster alone, and the etchant with its waters, each at 1 mol/L but for water, which is pure. Every method's barrier is along the path whose top is the lowest found by ωB97M-V, though it may start from a minimum beside that path, and every method's highest free energy is on that same path, which needn't be the lowest by the other methods. These calculations missed their check against measurements. ωB97M-V's barriers are 13 kJ/mol (17%) off on average for molecules in water, and order 49 of 53 clearly different pairs rightly, but its differences are about as far off as the measured ones are large. Against films' etch rates it's 27 kJ/mol (30%) off for Si, Ge and their compounds, and 44 (54%) too low for metals' oxides. It orders only 24 of 35 clear pairs of films rightly, and wrongly makes nitride faster than silica in dilute HF, and Ge slower than Si in H₂O₂.", "A metal starts with at most four neighbours here, fewer than it has in many solids, and so may react far more easily than its film. Its levels include its uptake of water, which is taken to be fast, so they aren't like for like with a nonmetal's. It can take up only the case's own few waters, which it shares with any second metal, so it may still have too few.", "Water's own path also runs in such a bath, so a barrier above water's doesn't mean that this etchant slows the step."], "members": [{"member": "Ga(OH)₂(H₂O)–PH₂", "note": "Hydrolysis.", "ωB97M-V": 79.5, "PBE0-D3(BJ)": 74.1, "r²SCAN-D4": 71.4, "LC-ωPBE-D3(BJ)": 66.5, "ωB97M-V in C-PCM": 90.3}, {"member": "In(OH)₂(H₂O)–PH₂", "note": "Hydrolysis.", "ωB97M-V": 101.7, "PBE0-D3(BJ)": 96.0, "r²SCAN-D4": 90.4, "LC-ωPBE-D3(BJ)": 85.5, "ωB97M-V in C-PCM": 110.6}], "agreement": {"margin": 4.0, "all methods": {"on_each_member's_sign": {"agree": 2, "disagree": 0}, "on_each_pair's_order": {"agree": 1, "disagree": 0}}, "PBE0-D3(BJ) against ωB97M-V": {"on_each_member's_sign": {"agree": 2, "disagree": 0}, "on_each_pair's_order": {"agree": 1, "disagree": 0}, "mean_difference": -5.55, "mean_absolute_difference_as_percent_of_the_mean_size": 6.1, "mean_absolute_difference_in_changes_between_members_as_percent_of_their_mean_size": 1.4}, "r²SCAN-D4 against ωB97M-V": {"on_each_member's_sign": {"agree": 2, "disagree": 0}, "on_each_pair's_order": {"agree": 1, "disagree": 0}, "mean_difference": -9.7, "mean_absolute_difference_as_percent_of_the_mean_size": 10.7, "mean_absolute_difference_in_changes_between_members_as_percent_of_their_mean_size": 14.4}, "LC-ωPBE-D3(BJ) against ωB97M-V": {"on_each_member's_sign": {"agree": 2, "disagree": 0}, "on_each_pair's_order": {"agree": 1, "disagree": 0}, "mean_difference": -14.6, "mean_absolute_difference_as_percent_of_the_mean_size": 16.1, "mean_absolute_difference_in_changes_between_members_as_percent_of_their_mean_size": 14.4}, "ωB97M-V in C-PCM against ωB97M-V": {"on_each_member's_sign": {"agree": 2, "disagree": 0}, "on_each_pair's_order": {"agree": 1, "disagree": 0}, "mean_difference": 9.85, "mean_absolute_difference_as_percent_of_the_mean_size": 10.9, "mean_absolute_difference_in_changes_between_members_as_percent_of_their_mean_size": 8.6}}}, {"quantity": "the path's highest free energy above the separate reactants at 25 °C, in kJ/mol", "methods_and_checks": ["Each cluster is a free molecule, whose name gives the bond that breaks after a dash, or as atoms 1 and 2 of its SMILES, and one step's rate isn't a film's etch rate. The functionals' values are def2-TZVPD single points by PySCF 2.15.1, in SMD water unless another continuum is named, on B3LYP-D4's structures, which a learned potential proposed, and with B3LYP-D4's vibrations. Any CCSD(T) is Psi4 1.11's DLPNO, with MP2's correction to the basis limit and ωB97M-V's solvation. The separate reactants are the cluster alone, and the etchant with its waters, each at 1 mol/L but for water, which is pure. Every method's barrier is along the path whose top is the lowest found by ωB97M-V, though it may start from a minimum beside that path, and every method's highest free energy is on that same path, which needn't be the lowest by the other methods. These calculations missed their check against measurements. ωB97M-V's barriers are 13 kJ/mol (17%) off on average for molecules in water, and order 49 of 53 clearly different pairs rightly, but its differences are about as far off as the measured ones are large. Against films' etch rates it's 27 kJ/mol (30%) off for Si, Ge and their compounds, and 44 (54%) too low for metals' oxides. It orders only 24 of 35 clear pairs of films rightly, and wrongly makes nitride faster than silica in dilute HF, and Ge slower than Si in H₂O₂.", "A metal starts with at most four neighbours here, fewer than it has in many solids, and so may react far more easily than its film. Its levels include its uptake of water, which is taken to be fast, so they aren't like for like with a nonmetal's. It can take up only the case's own few waters, which it shares with any second metal, so it may still have too few.", "Water's own path also runs in such a bath, so a barrier above water's doesn't mean that this etchant slows the step."], "members": [{"member": "Ga(OH)₂(H₂O)–PH₂", "ωB97M-V": 57.5, "PBE0-D3(BJ)": 41.6, "r²SCAN-D4": 35.5, "LC-ωPBE-D3(BJ)": 41.9, "ωB97M-V in C-PCM": 54.1}, {"member": "In(OH)₂(H₂O)–PH₂", "ωB97M-V": 78.6, "PBE0-D3(BJ)": 63.6, "r²SCAN-D4": 59.2, "LC-ωPBE-D3(BJ)": 60.3, "ωB97M-V in C-PCM": 75.9}], "agreement": {"margin": 4.0, "all methods": {"on_each_member's_sign": {"agree": 2, "disagree": 0}, "on_each_pair's_order": {"agree": 1, "disagree": 0}}, "PBE0-D3(BJ) against ωB97M-V": {"on_each_member's_sign": {"agree": 2, "disagree": 0}, "on_each_pair's_order": {"agree": 1, "disagree": 0}, "mean_difference": -15.4, "mean_absolute_difference_as_percent_of_the_mean_size": 22.7, "mean_absolute_difference_in_changes_between_members_as_percent_of_their_mean_size": 4.3}, "r²SCAN-D4 against ωB97M-V": {"on_each_member's_sign": {"agree": 2, "disagree": 0}, "on_each_pair's_order": {"agree": 1, "disagree": 0}, "mean_difference": -20.7, "mean_absolute_difference_as_percent_of_the_mean_size": 30.4, "mean_absolute_difference_in_changes_between_members_as_percent_of_their_mean_size": 12.3}, "LC-ωPBE-D3(BJ) against ωB97M-V": {"on_each_member's_sign": {"agree": 2, "disagree": 0}, "on_each_pair's_order": {"agree": 1, "disagree": 0}, "mean_difference": -16.9, "mean_absolute_difference_as_percent_of_the_mean_size": 24.9, "mean_absolute_difference_in_changes_between_members_as_percent_of_their_mean_size": 12.8}, "ωB97M-V in C-PCM against ωB97M-V": {"on_each_member's_sign": {"agree": 2, "disagree": 0}, "on_each_pair's_order": {"agree": 1, "disagree": 0}, "mean_difference": -3.05, "mean_absolute_difference_as_percent_of_the_mean_size": 4.5, "mean_absolute_difference_in_changes_between_members_as_percent_of_their_mean_size": 3.3}}}]}